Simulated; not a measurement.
{"material": "Fm-3m Cu(110) on Fd-3m La₂Hf₂O₇(110)", "family": "metals on semiconductors and insulators", "design": {"substrate": "La2Hf2O7", "film": "Cu", "fit": 1}, "method": "One abrupt interface between two stoichiometric slabs in vacuum, at 0 K, with the film strained to the substrate. Indices are on the axes of each space group's standard setting. Each crystal was relaxed beforehand in r²SCAN+rVV10 in VASP. The learned potential PET-MAD ranked its faces and endings, and with D3 chose the arrangement, and but for magnetic metals and some other magnets set the film's thinning and inner displacements and each slab's far face, which DFT holds as they are. r²SCAN+rVV10 in our DFT code (PAW, 480 eV, dipole correction) relaxed up to 6 Å on each side of the interface, and the same atoms of each slab alone, for up to three pairs of endings. The values are those of the pair with the highest work of separation less the cost of its two cuts, which is the potential's less what the bare slabs gain in DFT. Band edges are those of the unstrained bulk crystals in HSE06, plus any spin–orbit shift from r²SCAN in VASP, lined up by the atoms' potentials in each slab's middle, and followed to the interface along any field there.", "check_against_measurements": {"summary": "The barriers were compared with published measurements on 249 pairs, whatever face was measured and with a pair's two barriers related by its measured gap, and were 0.45 eV off for electrons and 0.53 for holes (root mean square), with the largest misses on wide gaps. Their differences between two substrates under one metal beat predicting none, though for electrons only narrowly without the gaps of over 5 eV, but those between two metals on one substrate didn't: they were 0.44 eV off against 0.38, though 70% of those measured at 0.2 eV or more had the right sign. The works were compared with those of 62 pairs, mostly from liquid drops on ceramics or glass and then raised by 28% (the median by which the solid metals' calculated surface energies exceed their liquids' measured surface tensions), and were 0.76 J/m² too high on average, most of all on nitrides, SiC and diamond, and their differences were worse than predicting none (1.04 against 0.54 J/m²). The dipole is unchecked. Where two metals' barriers were calculated to differ by 0.65 eV or more, the measured difference was typically a third of that, so a ranking of metals is the calculation's, and may not hold in real contacts. The 25 electron barriers that were calculated at 0.6 eV or less, with 1.5 eV or more for holes, were 0.5 eV too low on average. About a fifth of the library was added after this comparison: most of its magnets, ordered alloys and semimetals, every crystal of over 24 atoms, and those with Pr, Nd or a noble gas. Eleven electron barriers with those metals, seven of them Cr's, were then 0.77 eV off, or 0.43 without Cr on BN, which was 2.2 eV too low. Three more were stopped unfinished.", "properties": {"electron barrier": {"bar": "missed, with an error in a change of substrate of 0.63 eV, against a bar of 0.40 and 1.31 for predicting no change", "least_change_taken_as_resolved": "0.65 eV"}, "hole barrier": {"bar": "missed, with an error in a change of substrate of 0.80 eV, against a bar of 0.40 and 1.71 for predicting no change", "least_change_taken_as_resolved": "0.8 eV"}}, "failed": {"a barrier's change between two metals on one substrate": "an error of 0.44 eV, against a bar of 0.40 and 0.38 for predicting no change", "work of separation": "an error in a change of 1.04 J/m², against a bar of 0.45 and 0.54 for predicting no change"}}, "known_limit": "Against measurements of liquid metals on crystals with a gap, this method's works of separation did worse than predicting no change. They are those of ideal, clean faces, and can be many times the measured ones, above all on diamond, SiC and nitrides. Our DFT code often warns that a k-mesh, which is shifted off Γ, lacks the crystal's symmetry. For 107 bulk crystals with that warning, the HSE06 gaps were within 0.1 eV of VASP's. Its effect on the slabs is untested.", "warnings": ["Nothing tests how far the two crystals would react in time, or whether this interface could be grown. Other faces, endings or oxygen contents can give very different values."], "caution": "Some of these results are doubtful; see the notes after them.", "substrate": {"formula": "La2Hf2O7", "space_group": "Fd-3m", "lattice_lengths_A": [10.736, 10.736, 10.736], "face": "(110)", "cells_in_the_ending": 1, "outer_planes_before_relaxing": "O₂, LaHf at 0.3 Å, O₂ at 0.7 Å, La₂Hf₂O₆ at 2.2 Å (the cut goes through a plane of O₄, and leaves it partly filled, with O₂)", "on_the_relaxed_bare_face": "each element's outermost atom lies at a depth of 0.0 Å for O, 0.2 Å for La and 0.3 Å for Hf", "hse06_gap_eV": 5.9, "r2scan_rvv10_gap_without_spin_orbit_coupling_eV": 4.76, "spin_orbit_coupling_included": true, "bare_ionisation_energy_eV": 6.66, "bare_electron_affinity_eV": 0.76}, "film": {"formula": "Cu", "space_group": "Fm-3m", "lattice_lengths_A": [3.569, 3.569, 3.569], "face": "(110)", "cells_in_the_ending": 1, "outer_planes_before_relaxing": "Cu, Cu at 1.3 Å, Cu at 2.5 Å", "note": "The lattice lengths are the unstrained crystal's, and the bare levels the strained film's.", "bare_work_function_eV": 4.53}, "fit": "9 cells of Cu(110) on 1 of La₂Hf₂O₇(110), with [1-1-4] along [1-10], in 81.5 Å² and 200 atoms; the film is strained by +0.3% and +0.3% in the plane and +0.0% along its normal", "values": {"electron_barrier_eV": 2.18, "hole_barrier_eV": 3.72, "work_of_separation_J_per_m2": 0.91, "shortest_distance_across_A": 1.91, "interface_dipole_eV": 1.59}, "standard_errors": {}, "definitions": {"electron_barrier_eV": "The substrate's conduction edge less the Fermi level.", "hole_barrier_eV": "The Fermi level less the substrate's valence edge.", "work_of_separation_J_per_m2": "The energy to part the interface into two relaxed slabs, with the film still strained.", "shortest_distance_across_A": "The shortest distance between an atom of the substrate and one of the film.", "interface_dipole_eV": "How far joining raises the film's levels against the substrate's, from where a common vacuum level puts them."}, "search": ["the learned potential PET-MAD, with D3's dispersion, relaxed 32 placings, and has a work of separation of 0.99 J/m² for this one", "La₂Hf₂O₇ ends, before relaxing and in one cell of its face, in O₂, LaHf at 0.3 Å, O₂ at 0.7 Å, La₂Hf₂O₆ at 2.2 Å (the cut goes through a plane of O₄, and leaves it partly filled, with O₂)"], "other_endings": [], "bonding": "shortest distance across 1.91 Å (Cu–O, the film's atom first); contacts within 1.17 times their covalent radii and 0.7 Å of both atoms' shortest: Cu–O 6.1 per nm² at 1.91–2.30 Å, Cu–La 3.7 per nm² at 2.83–3.40 Å, Cu–Hf 1.2 per nm² at 3.20 Å", "structure": {"cell_A": [[7.592, 0.0, 0.0], [0.0, 10.736, 0.0], [0.0, 0.0, 46.08]], "symbols": "O O La Hf O O La La Hf Hf O O O O O O O O O O La La Hf Hf O O O O La La Hf Hf O O O O O O O O O O La La Hf Hf O O O O La La Hf Hf O O O O O O O O O O La La Hf Hf O O O O La La Hf Hf O O O O O O O O O O La La Hf Hf O O O O La La Hf Hf O O O O O O O O La Hf O O Cu Cu Cu Cu Cu Cu Cu Cu Cu Cu Cu Cu Cu Cu Cu Cu Cu Cu Cu Cu Cu Cu Cu Cu Cu Cu Cu Cu Cu Cu Cu Cu Cu Cu Cu Cu Cu Cu Cu Cu Cu Cu Cu Cu Cu Cu Cu Cu Cu Cu Cu Cu Cu Cu Cu Cu Cu Cu Cu Cu Cu Cu Cu Cu Cu Cu Cu Cu Cu Cu Cu Cu Cu Cu Cu Cu Cu Cu Cu Cu Cu Cu Cu Cu Cu Cu Cu Cu Cu Cu", "substrate_atoms": 110, "positions_from_the_learned_potential_A": [[5.9, 8.11, 7.03], [1.69, 8.11, 7.02], [3.79, 9.57, 7.23], [7.59, 9.23, 7.37], [1.48, 0.01, 7.58], [6.12, 0.01, 7.58], [1.92, 6.7, 8.99], [5.67, 6.7, 8.99], [1.8, 1.2, 9.18], [5.79, 1.2, 9.18], [3.79, 8.3, 9.05], [0.0, 5.51, 9.13], [0.0, 2.12, 9.11], [3.8, 0.72, 8.86], [0.0, 8.55, 9.18], [3.8, 5.18, 9.1], [1.58, 10.7, 10.69], [2.26, 2.7, 10.55], [5.34, 2.7, 10.55], [6.01, 10.7, 10.69], [7.59, 4.04, 10.85], [3.8, 9.26, 11.09], [7.59, 9.32, 11.08], [3.79, 4.1, 10.88], [6.01, 8.07, 11.36], [5.35, 5.36, 11.37], [2.24, 5.36, 11.37], [1.58, 8.07, 11.36], [5.69, 1.34, 12.9], [1.9, 1.34, 12.9], [5.69, 6.71, 12.9], [1.9, 6.71, 12.9], [7.59, 2.68, 12.9], [3.8, 10.74, 12.9], [3.8, 7.57, 12.9], [0.0, 5.85, 12.9], [3.8, 3.16, 12.9], [0.0, 10.26, 12.9], [5.35, 5.37, 14.45], [6.03, 8.05, 14.45], [1.56, 8.05, 14.45], [2.24, 5.37, 14.45], [3.8, 9.39, 14.79], [0.0, 4.03, 14.79], [3.8, 4.03, 14.79], [0.0, 9.39, 14.79], [2.24, 2.68, 15.13], [1.56, 10.74, 15.13], [6.03, 10.74, 15.13], [5.35, 2.68, 15.13], [1.9, 6.71, 16.69], [5.69, 6.71, 16.69], [1.9, 1.34, 16.69], [5.69, 1.34, 16.69], [3.8, 8.05, 16.69], [0.0, 5.37, 16.69], [0.0, 2.2, 16.69], [3.8, 0.48, 16.69], [0.0, 8.53, 16.69], [3.8, 4.89, 16.69], [1.56, 0.0, 18.25], [2.24, 2.68, 18.25], [5.35, 2.68, 18.25], [6.03, 0.0, 18.25], [0.0, 4.03, 18.59], [3.8, 9.39, 18.59], [0.0, 9.39, 18.59], [3.8, 4.03, 18.59], [6.03, 8.05, 18.93], [5.35, 5.37, 18.93], [2.24, 5.37, 18.93], [1.56, 8.05, 18.93], [5.67, 1.42, 20.44], [1.92, 1.41, 20.45], [5.71, 6.67, 20.47], [1.88, 6.67, 20.47], [0.0, 2.71, 20.53], [3.8, 0.03, 20.47], [3.79, 7.56, 20.48], [0.0, 5.85, 20.46], [3.8, 3.18, 20.52], [0.01, 10.29, 20.5], [5.36, 5.37, 22.03], [6.04, 8.08, 21.98], [1.55, 8.05, 22.02], [2.23, 5.35, 22.01], [3.82, 9.23, 22.24], [0.0, 4.04, 22.55], [3.8, 4.11, 22.52], [7.59, 9.34, 22.32], [2.27, 2.71, 22.83], [1.61, 10.7, 22.75], [5.98, 10.73, 22.72], [5.37, 2.74, 22.84], [1.93, 6.68, 24.29], [5.64, 6.65, 24.41], [1.84, 1.25, 24.19], [5.8, 1.27, 24.18], [3.83, 8.21, 24.25], [7.58, 5.49, 24.27], [0.03, 2.15, 24.29], [3.82, 0.86, 24.58], [7.49, 8.62, 24.25], [3.78, 5.15, 24.28], [1.52, 0.01, 25.84], [6.19, 0.11, 25.85], [3.81, 9.64, 26.06], [0.01, 9.31, 26.1], [5.83, 8.13, 26.42], [1.69, 8.08, 26.19], [6.88, 7.43, 39.06], [4.77, 6.83, 37.93], [6.88, 7.43, 36.63], [4.78, 6.83, 35.4], [6.88, 7.43, 34.16], [4.78, 6.83, 32.91], [6.89, 7.43, 31.71], [4.8, 6.84, 30.4], [6.97, 7.35, 29.27], [4.86, 6.81, 27.91], [0.13, 9.81, 39.06], [5.62, 9.22, 37.93], [0.14, 9.82, 36.63], [5.62, 9.22, 35.4], [0.14, 9.81, 34.16], [5.62, 9.22, 32.95], [0.14, 9.82, 31.7], [5.61, 9.23, 30.53], [0.13, 9.8, 29.21], [5.69, 9.08, 28.2], [3.51, 8.62, 39.06], [1.4, 8.02, 37.93], [3.51, 8.62, 36.63], [1.4, 8.02, 35.4], [3.51, 8.62, 34.16], [1.41, 8.02, 32.93], [3.51, 8.63, 31.71], [1.43, 8.01, 30.47], [3.51, 8.64, 29.23], [1.48, 7.98, 28.09], [0.98, 1.46, 39.06], [6.46, 0.87, 37.93], [0.98, 1.47, 36.63], [6.46, 0.87, 35.4], [0.98, 1.46, 34.16], [6.45, 0.87, 32.89], [0.96, 1.46, 31.67], [6.42, 0.86, 30.35], [0.89, 1.56, 29.19], [6.42, 0.8, 27.82], [4.35, 0.27, 39.06], [2.24, 10.41, 37.93], [4.35, 0.27, 36.63], [2.24, 10.41, 35.4], [4.35, 0.27, 34.16], [2.24, 10.41, 32.9], [4.34, 0.28, 31.67], [2.22, 10.43, 30.4], [4.31, 0.25, 29.1], [2.0, 10.63, 27.97], [1.82, 3.85, 39.06], [7.31, 3.25, 37.93], [1.82, 3.85, 36.63], [7.31, 3.25, 35.4], [1.82, 3.85, 34.16], [7.3, 3.25, 32.91], [1.83, 3.83, 31.66], [7.28, 3.28, 30.44], [1.83, 3.86, 29.11], [7.28, 3.26, 27.96], [5.2, 2.65, 39.06], [3.09, 2.06, 37.93], [5.2, 2.66, 36.63], [3.09, 2.06, 35.4], [5.2, 2.66, 34.16], [3.08, 2.06, 32.91], [5.19, 2.65, 31.65], [3.08, 2.05, 30.42], [5.21, 2.63, 29.09], [3.09, 2.1, 27.99], [2.66, 6.23, 39.06], [0.56, 5.64, 37.93], [2.67, 6.24, 36.63], [0.56, 5.64, 35.4], [2.67, 6.23, 34.16], [0.57, 5.63, 32.91], [2.7, 6.22, 31.67], [0.61, 5.62, 30.44], [2.75, 6.2, 29.16], [0.59, 5.61, 27.99], [6.04, 5.04, 39.06], [3.93, 4.45, 37.93], [6.04, 5.04, 36.63], [3.93, 4.45, 35.4], [6.04, 5.04, 34.16], [3.94, 4.44, 32.91], [6.04, 5.06, 31.66], [3.96, 4.42, 30.42], [6.05, 5.03, 29.12], [3.97, 4.45, 27.96]], "relaxed_positions_A": [[5.9, 8.11, 7.03], [1.69, 8.11, 7.02], [3.79, 9.57, 7.23], [7.59, 9.23, 7.37], [1.48, 0.01, 7.58], [6.12, 0.01, 7.58], [1.92, 6.7, 8.99], [5.67, 6.7, 8.99], [1.8, 1.2, 9.18], [5.79, 1.2, 9.18], [3.79, 8.3, 9.05], [0.0, 5.51, 9.13], [0.0, 2.12, 9.11], [3.8, 0.72, 8.86], [0.0, 8.55, 9.18], [3.8, 5.18, 9.1], [1.58, 10.7, 10.69], [2.26, 2.7, 10.55], [5.34, 2.7, 10.55], [6.01, 10.7, 10.69], [7.59, 4.04, 10.85], [3.8, 9.26, 11.09], [7.59, 9.32, 11.08], [3.79, 4.1, 10.88], [6.01, 8.07, 11.36], [5.35, 5.36, 11.37], [2.24, 5.36, 11.37], [1.58, 8.07, 11.36], [5.69, 1.34, 12.9], [1.9, 1.34, 12.9], [5.69, 6.71, 12.9], [1.9, 6.71, 12.9], [7.59, 2.68, 12.9], [3.8, 10.74, 12.9], [3.8, 7.57, 12.9], [0.0, 5.85, 12.9], [3.8, 3.16, 12.9], [0.0, 10.26, 12.9], [5.35, 5.37, 14.45], [6.03, 8.05, 14.45], [1.56, 8.05, 14.45], [2.24, 5.37, 14.45], [3.8, 9.39, 14.79], [0.0, 4.03, 14.79], [3.8, 4.03, 14.79], [0.0, 9.39, 14.79], [2.24, 2.68, 15.13], [1.56, 10.74, 15.13], [6.03, 10.74, 15.13], [5.35, 2.68, 15.13], [1.9, 6.71, 16.69], [5.69, 6.71, 16.69], [1.9, 1.34, 16.69], [5.69, 1.34, 16.69], [3.8, 8.05, 16.69], [0.0, 5.37, 16.69], [0.0, 2.2, 16.69], [3.8, 0.48, 16.69], [0.0, 8.53, 16.69], [3.8, 4.89, 16.69], [1.56, 0.0, 18.25], [2.24, 2.68, 18.25], [5.35, 2.68, 18.25], [6.03, 0.0, 18.25], [0.0, 4.03, 18.59], [3.8, 9.39, 18.59], [0.0, 9.39, 18.59], [3.8, 4.03, 18.59], [6.03, 8.05, 18.93], [5.35, 5.37, 18.93], [2.24, 5.37, 18.93], [1.56, 8.05, 18.93], [5.68, 1.41, 20.47], [1.92, 1.41, 20.48], [5.7, 6.67, 20.48], [1.88, 6.67, 20.48], [0.0, 2.71, 20.52], [3.8, 0.03, 20.48], [3.79, 7.56, 20.48], [-0.0, 5.86, 20.45], [3.8, 3.18, 20.51], [0.0, 10.28, 20.5], [5.37, 5.35, 22.03], [6.03, 8.06, 22.0], [1.55, 8.04, 22.04], [2.23, 5.34, 22.01], [3.8, 9.24, 22.27], [0.0, 4.03, 22.55], [3.8, 4.1, 22.52], [7.58, 9.33, 22.33], [2.27, 2.69, 22.82], [1.59, 10.7, 22.74], [6.0, 10.72, 22.73], [5.36, 2.72, 22.81], [1.94, 6.66, 24.34], [5.66, 6.66, 24.4], [1.83, 1.25, 24.19], [5.79, 1.27, 24.18], [3.82, 8.2, 24.26], [7.58, 5.49, 24.25], [0.02, 2.14, 24.26], [3.82, 0.76, 24.49], [7.49, 8.61, 24.26], [3.79, 5.14, 24.27], [1.51, 0.01, 25.82], [6.18, 0.13, 25.86], [3.81, 9.64, 26.07], [0.01, 9.32, 26.1], [5.8, 8.15, 26.44], [1.66, 8.07, 26.23], [6.91, 7.43, 39.17], [4.8, 6.84, 38.04], [6.91, 7.44, 36.74], [4.8, 6.84, 35.51], [6.91, 7.43, 34.28], [4.8, 6.83, 33.0], [6.92, 7.43, 31.79], [4.82, 6.85, 30.47], [6.99, 7.36, 29.32], [4.89, 6.82, 27.96], [0.16, 9.82, 39.17], [5.65, 9.22, 38.04], [0.17, 9.82, 36.74], [5.65, 9.22, 35.51], [0.16, 9.82, 34.28], [5.65, 9.23, 33.03], [0.17, 9.83, 31.78], [5.64, 9.23, 30.58], [0.16, 9.81, 29.26], [5.73, 9.1, 28.24], [3.54, 8.63, 39.17], [1.43, 8.03, 38.04], [3.54, 8.63, 36.74], [1.43, 8.03, 35.51], [3.54, 8.63, 34.28], [1.43, 8.02, 33.02], [3.54, 8.63, 31.78], [1.46, 8.02, 30.53], [3.54, 8.66, 29.26], [1.49, 7.99, 28.13], [1.01, 1.47, 39.17], [6.49, 0.87, 38.04], [1.01, 1.47, 36.74], [6.49, 0.87, 35.51], [1.01, 1.47, 34.28], [6.48, 0.88, 32.98], [0.99, 1.47, 31.74], [6.45, 0.87, 30.42], [0.91, 1.56, 29.24], [6.45, 0.82, 27.87], [4.38, 0.28, 39.17], [2.27, 10.42, 38.04], [4.38, 0.28, 36.74], [2.27, 10.42, 35.51], [4.38, 0.28, 34.28], [2.28, 10.42, 33.0], [4.37, 0.29, 31.75], [2.25, 10.44, 30.49], [4.33, 0.26, 29.14], [2.05, 10.62, 28.05], [1.85, 3.85, 39.17], [7.33, 3.26, 38.04], [1.85, 3.86, 36.74], [7.34, 3.26, 35.51], [1.85, 3.86, 34.28], [7.33, 3.26, 33.01], [1.86, 3.84, 31.73], [7.31, 3.29, 30.49], [1.87, 3.86, 29.17], [7.32, 3.28, 28.0], [5.22, 2.66, 39.17], [3.12, 2.07, 38.04], [5.23, 2.67, 36.74], [3.12, 2.07, 35.51], [5.23, 2.66, 34.28], [3.11, 2.07, 33.01], [5.22, 2.66, 31.72], [3.11, 2.06, 30.48], [5.24, 2.64, 29.14], [3.11, 2.12, 28.05], [2.69, 6.24, 39.17], [0.59, 5.64, 38.04], [2.7, 6.24, 36.74], [0.59, 5.65, 35.51], [2.7, 6.24, 34.28], [0.59, 5.64, 33.01], [2.72, 6.22, 31.75], [0.63, 5.62, 30.52], [2.77, 6.22, 29.19], [0.61, 5.6, 28.07], [6.07, 5.05, 39.17], [3.96, 4.45, 38.04], [6.07, 5.05, 36.74], [3.96, 4.45, 35.51], [6.07, 5.05, 34.28], [3.97, 4.45, 33.01], [6.07, 5.06, 31.73], [3.98, 4.43, 30.48], [6.07, 5.04, 29.17], [3.99, 4.46, 27.99]], "largest_force_eV_per_A": 0.047}, "notes_on_the_results": {"warnings": ["La₂Hf₂O₇'s bare levels, and so the dipole, are those of its partly filled plane, and may be far from a real surface's. So may the line-up, where the crystals hardly bond."]}, "run_times": ["structure search with the learned potential PET-MAD and D3 (200 atoms): 596 s on 16 vCPUs (AMD EPYC).", "r²SCAN+rVV10 potentials and edges of a bulk crystal in our DFT code (22 atoms): 9 s on 16 vCPUs (AMD EPYC).", "HSE06 band edges of a bulk crystal in our DFT code (22 atoms): 20 s on 60 vCPUs (AMD EPYC).", "r²SCAN+rVV10 relaxation of a slab in our DFT code, 3 runs (90 to 200 atoms): 123 to 2,199 s each on 16 vCPUs (Intel Xeon).", "r²SCAN+rVV10 single point of a slab in our DFT code (200 atoms): 420 s on 60 vCPUs (Intel Xeon).", "r²SCAN+rVV10 single point of a slab in our DFT code, 2 runs (90 to 110 atoms): 90 to 175 s each on 16 vCPUs (AMD EPYC, Intel Xeon)."]}